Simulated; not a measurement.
{"film": "amorphous In–Ga oxide (In:Ga = 3:1)", "defect": "an added N₂ molecule", "series": "N₂ molecules in amorphous In–Ga oxide (In:Ga = 3:1), from site to site", "method": "Plane-wave PAW DFT in our DFT code, at the one k-point (¼, ¼, ¼) and at the film's own fixed lattice. r²SCAN found the structures, with the middle of a smooth cutoff at 330 eV in the searches and then at 540 eV. HSE06, DD-PBE0 and HISS are single points at those structures, at 510 eV. DD-PBE0 has 1/ε∞ = 0.255 of exact exchange, by the film's calculated ε∞, and HISS is a double range-separated hybrid. An even number of electrons was relaxed without spin, and then tested for a lower magnetic state in r²SCAN, but not in the hybrids. \"HSE06, relaxed\" is no single point, but has each structure converged again in HSE06. At each charge DFT relaxed starting structures about the site. Where a first round of those gave a form of the wanted sort, with an even number of electrons, a learned potential proposed more. The lowest form of that sort was taken, which needn't be the lowest in the cell. Where hops were searched, it then settled, step by step, into any lower minimum that it reaches with its charge kept, either over less than 0.2 eV or, if that minimum is no hop away, by a way no higher than its lowest hop. The film wasn't annealed about it. Only whole, neutral N₂ was searched. The first starts lay within about 3.5 Å of the chosen O, and were followed wherever they relaxed to. No dispersion correction was added, which would lower a molecule's energy in the film. Its turning and rattling are treated as harmonic vibrations, which is crude in a wide void. A hop moves the defect by over 1.5 Å, or changes which anions are bonded to each other. It keeps its charge all the way, and in r²SCAN has a barrier back of at least 0.15 eV. Ways on which the charge leaves for a band weren't aimed at, and don't count. A hop may only cross the void that it's in, and leaving that can take several times as much, so the lowest doesn't show how mobile it is. It starts beside its cell's widest void, so the barriers to leaving that are probably higher than those between narrower places. A hop's barrier is r²SCAN's highest saddle over the start, with no zero-point energy or correction for images. Where it has several, those within 0.1 eV of that one were tested too, and some lower ones, as where its prefactor is large. Its rate adds the waiting time over any of them that lengthens the wait by a quarter or more in some method. An untested one may still be the slowest. A rate is along that one way, and counts no time in any minimum but the start. A hop's end may fall further. A single hop may be undone, so these aren't the activation energies of diffusion. Climbing-image nudged elastic bands (NEBs) ran towards the likeliest neighbouring minima. A saddle was sought at each hump, and any that converged was relaxed down both sides, until saddles, or NEBs with no hump, joined the two ends, or a few rounds had run. The lowest hops found are given, with each sort of end in turn. Rates are from harmonic transition-state theory with quantum modes and no thermal expansion, times Skodje and Truhlar's tunnelling factor for a parabolic barrier. A prefactor is one saddle's rate divided by exp(−barrier/kT), so it includes the zero-point energy, which the barrier leaves out. Every method's rate has r²SCAN's prefactor, in which any other mode within 15 cm⁻¹ of zero counts as 15. The modes are the whole cell's, at the lower cutoff. Structures and charges are r²SCAN's. A way that was still unjoined after a few rounds of NEBs was dropped, unless those put it under every joined hop, in which case more were run. In, Ga and Zn count as bonded to O, F or N within 2.65, 2.35 and 2.5 Å, and to Cl within 0.35 more. Two anions are bonded within 2.1 Å, or 2.3 with Cl. A metal's count of O leaves out an added O₂. Its bond to O is broken or made if it passes that length by 0.15 Å on both sides.", "film's_making": "The film is modelled by 8 cubic, periodic and stoichiometric cells of 180 atoms, with no surface and no hydrogen of their own. A learned potential cooled each from a melt, at 10 K/ps from 1,900 to 700 K, at no pressure. r²SCAN relaxed the cells to zero pressure, though a cube keeps a shear stress of about 1 GPa, and aged them: it put a vacancy (neutral, and +2) or a proton at each O, or a hydride beside each metal atom, relaxed, undid that and relaxed again, and kept any form that was over 0.04 eV lower with no O–O or metal–metal bond. A wider search can still find lower ones. A sputtered or ALD film isn't made so, and its structure may differ.", "known_errors": "At 14 sites of seven such defects in two compositions, r²SCAN's search was repeated with about twice the starts and paths. Two, of F and Cl in an O's place, found lower starts and hadn't ended. Of the others' 14 lowest barriers, eight stayed within 0.05 eV, and six fell, by 3 to 23%, so a lower hop is often missed. Converged again in cells four times as large, in r²SCAN at the lower cutoff, 13 barriers moved by 0.06 eV (root mean square; 4% of their mean), and one of them by about 20%. Another, which moves 26 atoms, didn't converge there. At the same structures, 94 r²SCAN barriers, none of them O₂'s, differed in VASP by 0.05 eV (root mean square; 4% of their mean), and the oxide ion's by 9%. Against the RPA at the same structures, 131 barriers of F, Cl, N₂ and the oxide ion differed by 8% in r²SCAN, 4% in HSE06, 5% in DD-PBE0 and 14% in HISS (root mean squares, over their mean of 1.3 eV). These defects' prefactors weren't tested, and nor was the harmonic approximation.", "lab_check": "We know of no measured barrier or rate that is surely this defect's, so these values are unchecked.", "cell": {"atoms": "In54 Ga18 O108", "side_Å": 13.36, "film's_density_g/cm³": 6.51}, "site": "cell 2, site 149, an O that was chosen beside its cell's widest void", "charges": [{"charge": "0", "start": {"it_is": "an N₂ molecule", "bonds": ["N–N at 1.095 Å"], "its_anions": [{"atom": "N", "its_metals_(and_how_many_O_each_has)": "none", "Bader_charge_e": -0.09}, {"atom": "N", "its_metals_(and_how_many_O_each_has)": "none", "Bader_charge_e": -0.01}]}, "search": "12 relaxations at neighbouring places, 8 NEBs and 5 saddles, some of which may be the same", "hops": [{"hop": "N₂ moves to another place", "its_move_Å": 4.83, "saddles_on_the_way": 1, "film's_change": {"furthest_move": "N by 4.99 Å", "move_over_0.5_Å": "2 N and 4 O", "bonds_broken": "1 In–O", "bonds_made": "2 In–O"}, "saddle": {"its_unstable_mode_moves_most": "N", "bonds": ["N–N at 1.106 Å"], "its_anions": [{"atom": "N", "its_metals_(and_how_many_O_each_has)": "In at 2.62 Å (5 O)", "Bader_charge_e": 0.02}, {"atom": "N", "its_metals_(and_how_many_O_each_has)": "In at 2.39 Å (5 O)", "Bader_charge_e": -0.18}], "atoms_within_3.5_Å_of_the_moving_N_xyz": "N 0.00 0.00 0.00; N 0.97 0.38 0.36; In 0.99 -0.39 -2.14; O -1.65 0.12 1.78; O 0.68 2.69 0.82; O 2.30 -1.47 -0.97; In -1.30 2.24 1.47; O -2.33 1.79 -0.44; O 1.65 -0.77 2.36; O -0.29 -2.03 -2.21; In -3.04 -0.13 0.22; In -0.46 -1.26 2.78; O -0.82 0.56 -3.02; O 1.92 1.49 -2.08; In 2.05 -2.42 0.87; O 0.08 -2.96 1.61; Ga -1.73 1.90 -2.21", "imaginary_wavenumber_cm⁻¹": 44}, "end": {"it_is": "an N₂ molecule", "bonds": ["N–N at 1.102 Å"], "its_anions": [{"atom": "N", "its_metals_(and_how_many_O_each_has)": "In at 2.41 Å (5 O)", "Bader_charge_e": -0.17}, {"atom": "N", "its_metals_(and_how_many_O_each_has)": "none", "Bader_charge_e": 0.04}]}, "end_over_the_start_eV": {"r²SCAN": 0.92, "HSE06": 0.95, "DD-PBE0": 0.95, "HISS": 0.94, "HSE06, relaxed": 1.03}, "barrier_eV": {"r²SCAN": 1.18, "HSE06": 1.15, "DD-PBE0": 1.15, "HISS": 1.09}, "barrier's_range_across_methods": {"eV": 0.09, "percent_of_their_mean": 8}, "zero-point_change_eV": 0.05, "rates": {"100 °C": {"prefactor_THz": 0.1, "log10_of_the_rate_per_second": {"r²SCAN": -5.0, "HSE06": -4.6, "DD-PBE0": -4.6, "HISS": -3.7}, "range_in_decades": 1.2}, "250 °C": {"prefactor_THz": 0.12, "log10_of_the_rate_per_second": {"r²SCAN": -0.3, "HSE06": 0.0, "DD-PBE0": 0.0, "HISS": 0.6}, "range_in_decades": 0.9}, "400 °C": {"prefactor_THz": 0.13, "log10_of_the_rate_per_second": {"r²SCAN": 2.2, "HSE06": 2.5, "DD-PBE0": 2.5, "HISS": 2.9}, "range_in_decades": 0.7}}, "notes": ["At the saddle, a run in relaxed HSE06 failed."]}]}], "note_on_the_runs": "A run of rough relaxations has up to four, with the time of all and the steps of the longest.", "run_times": ["rough r²SCAN relaxations of a search, in our DFT code, 3 runs (182 atoms): 895 to 1,141 s each on 4 vCPUs (AMD EPYC).", "rough r²SCAN bands, with their saddles and descents, in our DFT code, 8 runs (182 atoms): 354 to 9,655 s each on 4 vCPUs (AMD EPYC, Intel Xeon).", "r²SCAN saddle search and single point, in our DFT code (182 atoms): 244 s on 8 vCPUs (AMD EPYC).", "single points in HSE06, DD-PBE0, HISS, with the search for lower states, in our DFT code, 2 runs (182 atoms): 41 to 49 s each on one H100.", "r²SCAN relaxation and single point, in our DFT code (182 atoms): 535 s on 8 vCPUs (Intel Xeon).", "HSE06 relaxation and single point, in our DFT code (182 atoms): 23 s on one H100.", "the whole cell's rough r²SCAN force constants, by finite differences, in our DFT code, 2 runs (182 atoms): 245 to 272 s each on one H100."]}